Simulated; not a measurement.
{"series": "The slip by 1/2[1 -1 0] on (1 1 1), in the shuffle set in diamond-cubic Si, by biaxial strain", "what_changes": "the biaxial strain", "about": "These values are gathered from the members' own records, and the series may have further members that aren't given here. A pair of members is compared in the methods that have both. The methods disagree on it if two put it in opposite orders, each by more than any stated margin, and it's otherwise too close to tell if one is within that margin. Signs are counted likewise. A percentage is null where the mean size is within the margin. Agreement between methods doesn't show that they're right.", "quantities": [{"quantity": "the highest energy on the straight path, in mJ/m²", "methods_and_checks": [{"for": ["−2% of biaxial strain", "+2% of biaxial strain"], "about": "r²SCAN relaxed a member in the DFT code, with plane waves and PAW, and any other functional is a single point on that structure, scaled to its own volume but for HSE06 and TASK. The strain lies in the fault's plane, and the crystal is free along the normal. The energy of slip hasn't been checked against measurements. The effect of strain or of carriers hasn't been checked against measurements."}, {"for": ["none"], "about": "r²SCAN relaxed a member in the DFT code, with plane waves and PAW, and any other functional is a single point on that structure, scaled to its own volume but for HSE06 and TASK. The energy of slip hasn't been checked against measurements."}], "members": [{"member": "−2% of biaxial strain", "r2SCAN": 1754.0, "HSE06": 1838.0, "PBEsol": 1362.0, "LDA": 1395.0}, {"member": "none", "note": "In HSE06 the DFT code warned of small_band_overlap. That is a numerical caution on a cell with little or no gap, and not a finding.", "r2SCAN": 1842.0, "HSE06": 1927.0, "PBEsol": 1479.0, "LDA": 1512.0}, {"member": "+2% of biaxial strain", "note": "In HSE06 the DFT code warned of small_band_overlap. That is a numerical caution on a cell with little or no gap, and not a finding.", "r2SCAN": 1894.0, "HSE06": 1988.0, "PBEsol": 1521.0, "LDA": 1555.0}], "agreement": {"margin": 5.0, "all methods": {"on_each_member's_sign": {"agree": 3, "disagree": 0}, "on_each_pair's_order": {"agree": 3, "disagree": 0}}, "HSE06 against r2SCAN": {"on_each_member's_sign": {"agree": 3, "disagree": 0}, "on_each_pair's_order": {"agree": 3, "disagree": 0}, "mean_difference": 87.7, "mean_absolute_difference_as_percent_of_the_mean_size": 4.8, "mean_absolute_difference_in_changes_between_members_as_percent_of_their_mean_size": 7.1}, "PBEsol against r2SCAN": {"on_each_member's_sign": {"agree": 3, "disagree": 0}, "on_each_pair's_order": {"agree": 3, "disagree": 0}, "mean_difference": -376.0, "mean_absolute_difference_as_percent_of_the_mean_size": 20.5, "mean_absolute_difference_in_changes_between_members_as_percent_of_their_mean_size": 20.7}, "LDA against r2SCAN": {"on_each_member's_sign": {"agree": 3, "disagree": 0}, "on_each_pair's_order": {"agree": 3, "disagree": 0}, "mean_difference": -343.0, "mean_absolute_difference_as_percent_of_the_mean_size": 18.7, "mean_absolute_difference_in_changes_between_members_as_percent_of_their_mean_size": 20.7}}}, {"quantity": "the highest energy on the path that relaxes sideways, in mJ/m²", "methods_and_checks": [{"for": ["−2% of biaxial strain", "+2% of biaxial strain"], "about": "r²SCAN relaxed a member in the DFT code, with plane waves and PAW, and any other functional is a single point on that structure, scaled to its own volume but for HSE06 and TASK. The strain lies in the fault's plane, and the crystal is free along the normal. The energy of slip hasn't been checked against measurements. The effect of strain or of carriers hasn't been checked against measurements."}, {"for": ["none"], "about": "r²SCAN relaxed a member in the DFT code, with plane waves and PAW, and any other functional is a single point on that structure, scaled to its own volume but for HSE06 and TASK. The energy of slip hasn't been checked against measurements."}], "members": [{"member": "−2% of biaxial strain", "r2SCAN": 1670.0, "HSE06": 1754.0, "PBEsol": 1273.0, "LDA": 1303.0}, {"member": "none", "note": "In HSE06 the DFT code warned of small_band_overlap. That is a numerical caution on a cell with little or no gap, and not a finding.", "r2SCAN": 1771.0, "HSE06": 1855.0, "PBEsol": 1405.0, "LDA": 1436.0}, {"member": "+2% of biaxial strain", "note": "In HSE06 the DFT code warned of small_band_overlap. That is a numerical caution on a cell with little or no gap, and not a finding.", "r2SCAN": 1825.0, "HSE06": 1911.0, "PBEsol": 1478.0, "LDA": 1507.0}], "agreement": {"margin": 5.0, "all methods": {"on_each_member's_sign": {"agree": 3, "disagree": 0}, "on_each_pair's_order": {"agree": 3, "disagree": 0}}, "HSE06 against r2SCAN": {"on_each_member's_sign": {"agree": 3, "disagree": 0}, "on_each_pair's_order": {"agree": 3, "disagree": 0}, "mean_difference": 84.7, "mean_absolute_difference_as_percent_of_the_mean_size": 4.8, "mean_absolute_difference_in_changes_between_members_as_percent_of_their_mean_size": 1.3}, "PBEsol against r2SCAN": {"on_each_member's_sign": {"agree": 3, "disagree": 0}, "on_each_pair's_order": {"agree": 3, "disagree": 0}, "mean_difference": -370.0, "mean_absolute_difference_as_percent_of_the_mean_size": 21.1, "mean_absolute_difference_in_changes_between_members_as_percent_of_their_mean_size": 32.3}, "LDA against r2SCAN": {"on_each_member's_sign": {"agree": 3, "disagree": 0}, "on_each_pair's_order": {"agree": 3, "disagree": 0}, "mean_difference": -340.0, "mean_absolute_difference_as_percent_of_the_mean_size": 19.4, "mean_absolute_difference_in_changes_between_members_as_percent_of_their_mean_size": 31.6}}}]}